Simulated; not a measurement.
{"series": "Selective deposition: each precursor on a layer of HCOOH [formic acid] on bare W(110)", "what_changes": "the precursor", "about": "These values are gathered from the members' own records, and the series may have further members that aren't given here. A pair of members is compared in the methods that have both. The methods disagree on it if two put it in opposite orders, each by more than any stated margin, and it's otherwise too close to tell if one is within that margin. Signs are counted likewise. A percentage is null where the mean size is within the margin. Agreement between methods doesn't show that they're right.", "quantities": [{"quantity": "the whole precursor's adsorption energy on the full layer, in eV", "methods_and_checks": ["Plane-wave PAW DFT on slabs in the DFT code. Learned potentials proposed the structures, r²SCAN+rVV10 converged them, and any other method is a single point on those. Energies have no zero-point terms. Each member has the fastest of its searched reactions, by transition-state theory at 250 °C and 10 Pa, so the sort can change along the series. A product can fall back until its by-product leaves, or until a further step uses it up, which is assumed to take a second. An H atom that splits off an arriving molecule on a metal is assumed not to return. The layer is one packing in a small periodic cell, on an ideal slab, and a missing molecule repeats in every cell. A real layer has a range of gaps, and boundaries and dirt, and can spread aside to make room. A co-reactant can also change it, as by hydrolysing a silane's remaining ligands. So these numbers don't say whether a real film grows. No barrier in a layer has been checked against a measurement. Forty cases on layers were searched again, from another seed and with twice the effort. In r²SCAN+rVV10, 76 bound states moved by 0.06 eV on average (5% of the binding), and three were lower by 0.2 to 0.9 eV. 126 reactions' tops moved by 0.15 eV (13% of their mean distance from the gas's level): 12 were lower by 0.2 to 1.3 eV, and 14 higher by 0.2 to 1.0. So the fastest rate at 250 °C moved over a hundredfold on 17 of 75 faces. Both searches share their potentials and their rules for sites, and can miss the same path. These are calculated steps on ideal slabs, and no forecast of whether or where a film grows, even where the methods agree. A rule that we built on such steps called 22 of 50 published cases of selective deposition rightly (44%), where always saying “no selectivity” gets 25."], "members": [{"member": "Hf(NMe₂)₄ [tetrakis(dimethylamido)hafnium]", "r²SCAN+rVV10": -1.22, "rev-vdW-DF2": -0.99, "optB88-vdW": -1.29}, {"member": "HfCl₄ [hafnium tetrachloride]", "r²SCAN+rVV10": -1.64, "rev-vdW-DF2": -1.43, "optB88-vdW": -1.58}, {"member": "HfCp(NMe₂)₃ [(cyclopentadienyl)tris(dimethylamido)hafnium]", "r²SCAN+rVV10": -0.93, "rev-vdW-DF2": -0.69, "optB88-vdW": -0.99}, {"member": "MoCl₅ [molybdenum pentachloride]", "r²SCAN+rVV10": -1.99, "rev-vdW-DF2": -1.68, "optB88-vdW": -1.89}]}, {"quantity": "the energy of the fastest reaction's top on the full layer, from the reactants, in eV", "methods_and_checks": ["Plane-wave PAW DFT on slabs in the DFT code. Learned potentials proposed the structures, r²SCAN+rVV10 converged them, and any other method is a single point on those. Energies have no zero-point terms. Each member has the fastest of its searched reactions, by transition-state theory at 250 °C and 10 Pa, so the sort can change along the series. A product can fall back until its by-product leaves, or until a further step uses it up, which is assumed to take a second. An H atom that splits off an arriving molecule on a metal is assumed not to return. The layer is one packing in a small periodic cell, on an ideal slab, and a missing molecule repeats in every cell. A real layer has a range of gaps, and boundaries and dirt, and can spread aside to make room. A co-reactant can also change it, as by hydrolysing a silane's remaining ligands. So these numbers don't say whether a real film grows. No barrier in a layer has been checked against a measurement. Forty cases on layers were searched again, from another seed and with twice the effort. In r²SCAN+rVV10, 76 bound states moved by 0.06 eV on average (5% of the binding), and three were lower by 0.2 to 0.9 eV. 126 reactions' tops moved by 0.15 eV (13% of their mean distance from the gas's level): 12 were lower by 0.2 to 1.3 eV, and 14 higher by 0.2 to 1.0. So the fastest rate at 250 °C moved over a hundredfold on 17 of 75 faces. Both searches share their potentials and their rules for sites, and can miss the same path. These are calculated steps on ideal slabs, and no forecast of whether or where a film grows, even where the methods agree. A rule that we built on such steps called 22 of 50 published cases of selective deposition rightly (44%), where always saying “no selectivity” gets 25."], "members": [{"member": "Hf(NMe₂)₄ [tetrakis(dimethylamido)hafnium]", "note": "Hf(NMe₂)₄ → C₈H₂₃HfN₄* + H*, by C–H scission. Somewhere on its path inhibitors have moved across the face, with no barrier calculated for that.", "r²SCAN+rVV10": 0.04, "rev-vdW-DF2": 0.3, "optB88-vdW": -0.03}, {"member": "HfCl₄ [hafnium tetrachloride]", "note": "HfCl₄ → HfCl₃* + Cl*. Somewhere on its path inhibitors have moved across the face, with no barrier calculated for that.", "r²SCAN+rVV10": -0.46, "rev-vdW-DF2": -0.14, "optB88-vdW": -0.36}, {"member": "HfCp(NMe₂)₃ [(cyclopentadienyl)tris(dimethylamido)hafnium]", "note": "HfCp(NMe₂)₃ → C₁₁H₂₂HfN₃* + H*, by C–H scission. Somewhere on its path inhibitors have moved across the face, with no barrier calculated for that.", "r²SCAN+rVV10": 0.36, "rev-vdW-DF2": 0.58, "optB88-vdW": 0.25}, {"member": "MoCl₅ [molybdenum pentachloride]", "note": "[CHO₂]* + MoCl₅ → Cl* + [CHO₂]MoCl₄*, where the inhibitor's group is in square brackets.", "r²SCAN+rVV10": -0.46, "rev-vdW-DF2": -0.18, "optB88-vdW": -0.45}]}, {"quantity": "the whole precursor's adsorption energy on the layer with one molecule missing, in eV", "methods_and_checks": ["Plane-wave PAW DFT on slabs in the DFT code. Learned potentials proposed the structures, r²SCAN+rVV10 converged them, and any other method is a single point on those. Energies have no zero-point terms. Each member has the fastest of its searched reactions, by transition-state theory at 250 °C and 10 Pa, so the sort can change along the series. A product can fall back until its by-product leaves, or until a further step uses it up, which is assumed to take a second. An H atom that splits off an arriving molecule on a metal is assumed not to return. The layer is one packing in a small periodic cell, on an ideal slab, and a missing molecule repeats in every cell. A real layer has a range of gaps, and boundaries and dirt, and can spread aside to make room. A co-reactant can also change it, as by hydrolysing a silane's remaining ligands. So these numbers don't say whether a real film grows. No barrier in a layer has been checked against a measurement. Forty cases on layers were searched again, from another seed and with twice the effort. In r²SCAN+rVV10, 76 bound states moved by 0.06 eV on average (5% of the binding), and three were lower by 0.2 to 0.9 eV. 126 reactions' tops moved by 0.15 eV (13% of their mean distance from the gas's level): 12 were lower by 0.2 to 1.3 eV, and 14 higher by 0.2 to 1.0. So the fastest rate at 250 °C moved over a hundredfold on 17 of 75 faces. Both searches share their potentials and their rules for sites, and can miss the same path. These are calculated steps on ideal slabs, and no forecast of whether or where a film grows, even where the methods agree. A rule that we built on such steps called 22 of 50 published cases of selective deposition rightly (44%), where always saying “no selectivity” gets 25."], "members": [{"member": "Hf(NMe₂)₄ [tetrakis(dimethylamido)hafnium]", "note": "The full layer's own pose binds less well without the missing molecule.", "r²SCAN+rVV10": -0.95, "rev-vdW-DF2": -0.74, "optB88-vdW": -1.05}, {"member": "HfCl₄ [hafnium tetrachloride]", "r²SCAN+rVV10": -1.96, "rev-vdW-DF2": -1.55, "optB88-vdW": -1.75}, {"member": "HfCp(NMe₂)₃ [(cyclopentadienyl)tris(dimethylamido)hafnium]", "r²SCAN+rVV10": -1.04, "rev-vdW-DF2": -0.86, "optB88-vdW": -1.18}, {"member": "MoCl₅ [molybdenum pentachloride]", "r²SCAN+rVV10": -2.3, "rev-vdW-DF2": -1.76, "optB88-vdW": -1.98}]}, {"quantity": "the energy of the fastest reaction's top on the layer with one molecule missing, from the reactants, in eV", "methods_and_checks": ["Plane-wave PAW DFT on slabs in the DFT code. Learned potentials proposed the structures, r²SCAN+rVV10 converged them, and any other method is a single point on those. Energies have no zero-point terms. Each member has the fastest of its searched reactions, by transition-state theory at 250 °C and 10 Pa, so the sort can change along the series. A product can fall back until its by-product leaves, or until a further step uses it up, which is assumed to take a second. An H atom that splits off an arriving molecule on a metal is assumed not to return. The layer is one packing in a small periodic cell, on an ideal slab, and a missing molecule repeats in every cell. A real layer has a range of gaps, and boundaries and dirt, and can spread aside to make room. A co-reactant can also change it, as by hydrolysing a silane's remaining ligands. So these numbers don't say whether a real film grows. No barrier in a layer has been checked against a measurement. Forty cases on layers were searched again, from another seed and with twice the effort. In r²SCAN+rVV10, 76 bound states moved by 0.06 eV on average (5% of the binding), and three were lower by 0.2 to 0.9 eV. 126 reactions' tops moved by 0.15 eV (13% of their mean distance from the gas's level): 12 were lower by 0.2 to 1.3 eV, and 14 higher by 0.2 to 1.0. So the fastest rate at 250 °C moved over a hundredfold on 17 of 75 faces. Both searches share their potentials and their rules for sites, and can miss the same path. These are calculated steps on ideal slabs, and no forecast of whether or where a film grows, even where the methods agree. A rule that we built on such steps called 22 of 50 published cases of selective deposition rightly (44%), where always saying “no selectivity” gets 25."], "members": [{"member": "Hf(NMe₂)₄ [tetrakis(dimethylamido)hafnium]", "note": "Hf(NMe₂)₄ → C₈H₂₃HfN₄* + H*, by C–H scission.", "r²SCAN+rVV10": 0.12, "rev-vdW-DF2": 0.34, "optB88-vdW": 0.08}, {"member": "HfCl₄ [hafnium tetrachloride]", "note": "HfCl₄ → HfCl₃* + Cl*.", "r²SCAN+rVV10": -0.86, "rev-vdW-DF2": -0.52, "optB88-vdW": -0.7}, {"member": "HfCp(NMe₂)₃ [(cyclopentadienyl)tris(dimethylamido)hafnium]", "note": "HfCp(NMe₂)₃ → C₁₁H₂₂HfN₃* + H*, by C–H scission. Its product has a HfC₁₁H₂₂N₃ with no bond to the face or the layer. Whether that would stay wasn't calculated.", "r²SCAN+rVV10": 0.0, "rev-vdW-DF2": 0.19, "optB88-vdW": -0.1}, {"member": "MoCl₅ [molybdenum pentachloride]", "note": "[CHO₂]* + MoCl₅ → Cl* + [CHO₂]MoCl₄*, where the inhibitor's group is in square brackets.", "r²SCAN+rVV10": -1.15, "rev-vdW-DF2": -0.66, "optB88-vdW": -0.9}]}]}